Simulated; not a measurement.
{"material": "Fm-3m MgS(100) on Pmc2₁ AlGaN₂(100) [wurtzite (11-20)]", "family": "junctions of semiconductors and insulators", "design": {"substrate": "AlGaN2", "film": "MgS", "fit": 1}, "method": "One abrupt interface between two stoichiometric slabs in vacuum, at 0 K, with the film strained to the substrate. Indices are on the axes of each space group's standard setting. Each crystal was relaxed beforehand in r²SCAN+rVV10 in VASP. The learned potential PET-MAD ranked its faces and endings, and with D3 chose the arrangement, and but for magnetic metals and some other magnets set the film's thinning and inner displacements and each slab's far face, which DFT holds as they are. r²SCAN+rVV10 in our DFT code (PAW, 480 eV, dipole correction) relaxed up to 6 Å on each side of the interface, and the same atoms of each slab alone, for up to three pairs of endings. The values are those of the pair with the highest work of separation less the cost of its two cuts, which is the potential's less what the bare slabs gain in DFT. Band edges are those of the unstrained bulk crystals in HSE06, plus any spin–orbit shift from r²SCAN in VASP, lined up by the atoms' potentials in each slab's middle, and followed to the interface along any field there.", "check_against_measurements": {"summary": "The valence offsets were compared with published measurements on 103 pairs, whatever face was measured, and the conduction offsets on 40, many of them derived from measured gaps. They were 0.91 and 0.93 eV off (root mean square). Half of the valence offsets were within 0.38 eV, but 19 missed by over 1 eV, and the worst by 3.9 eV. Sorted afterwards, those with a face that is said to be made neutral by a partly filled plane, or with a warning of a field, did no better than predicting no change, and those with a gap of over 6 eV were about 1.2 eV off. The work and the dipole are unchecked. About a fifth of the library was added after this comparison: most of its magnets, ordered alloys and semimetals, every crystal of over 24 atoms, and those with Pr, Nd or a noble gas.", "properties": {"valence offset": {"bar": "missed, with a mean error in a change of 0.92 eV, against a bar of 0.35 and 1.76 for predicting no change", "least_change_taken_as_resolved": "0.95 eV"}, "conduction offset": {"bar": "missed, with a mean error in a change of 0.70 eV, against a bar of 0.35 and 1.42 for predicting no change", "least_change_taken_as_resolved": "0.95 eV"}}}, "known_limit": "Our DFT code often warns that a k-mesh, which is shifted off Γ, lacks the crystal's symmetry. For 107 bulk crystals with that warning, the HSE06 gaps were within 0.1 eV of VASP's. Its effect on the slabs is untested.", "warnings": ["Under this face, AlGaN₂'s ordered cell has planes with unlike shares of Ga and Al, where a random alloy's are alike. So its bare levels and the values belong to this ordering and ending, and needn't be the alloy's.", "AlGaN₂ is a small ordered cell, which stands for a crystal whose mixed atoms are usually disordered. Its gap and band edges may differ from a random one's by a few tenths of an eV.", "Nothing tests how far the two crystals would react in time, or whether this interface could be grown. Other faces, endings or oxygen contents can give very different values."], "substrate": {"formula": "AlGaN2", "space_group": "Pmc2_1", "lattice_lengths_A": [3.141, 5.435, 5.088], "face": "(100)", "cells_in_the_ending": 1, "outer_planes_before_relaxing": "Al₂N₂, Ga₂N₂ at 1.6 Å", "on_the_relaxed_bare_face": "each element's outermost atom lies at a depth of 0.0 Å for N, 0.2 Å for Al and 1.5 Å for Ga", "hse06_gap_eV": 4.39, "r2scan_rvv10_gap_without_spin_orbit_coupling_eV": 3.55, "spin_orbit_coupling_included": true, "bare_ionisation_energy_eV": 6.69, "bare_electron_affinity_eV": 2.3}, "film": {"formula": "MgS", "space_group": "Fm-3m", "lattice_lengths_A": [5.18, 5.18, 5.18], "face": "(100)", "cells_in_the_ending": 1, "outer_planes_before_relaxing": "MgS, MgS at 2.6 Å", "on_the_relaxed_bare_face": "each element's outermost atom lies at a depth of 0.0 Å for S and 0.2 Å for Mg", "note": "The lattice lengths are the unstrained crystal's, and the bare levels the strained film's.", "hse06_gap_eV": 3.83, "r2scan_rvv10_gap_without_spin_orbit_coupling_eV": 3.46, "spin_orbit_coupling_included": false, "bare_ionisation_energy_eV": 5.99, "bare_electron_affinity_eV": 2.16}, "fit": "2 cells of MgS(100) on 1 of AlGaN₂(100), with [010] along [001], in 27.7 Å² and 76 atoms; the film is strained by +4.9% and −1.8% in the plane and −0.6% along its normal", "values": {"valence_offset_eV": -0.01, "conduction_offset_eV": -0.56, "work_of_separation_J_per_m2": 2.47, "shortest_distance_across_A": 2.07, "interface_dipole_eV": -0.7, "alignment": "between types I and II, as the two valence edges are nearly level"}, "standard_errors": {}, "definitions": {"valence_offset_eV": "The film's valence edge less the substrate's.", "conduction_offset_eV": "The film's conduction edge less the substrate's.", "work_of_separation_J_per_m2": "The energy to part the interface into two relaxed slabs, with the film still strained.", "shortest_distance_across_A": "The shortest distance between an atom of the substrate and one of the film.", "interface_dipole_eV": "How far joining raises the film's levels against the substrate's, from where a common vacuum level puts them."}, "search": ["the learned potential PET-MAD, with D3's dispersion, relaxed 32 placings of 2 pairs of endings, and has a work of separation of 2.57 J/m² for this one", "AlGaN₂ ends, before relaxing and in one cell of its face, in Al₂N₂, Ga₂N₂ at 1.6 Å", "MgS ends, before relaxing and in one cell of its face, in MgS, MgS at 2.6 Å", "AlGaN₂'s indices are on its ordered cell's axes, and its (100) is the (11-20) face of its parent wurtzite"], "other_endings": ["in the same DFT with AlGaN₂ ending in Ga₂N₂, Al₂N₂ at 1.6 Å, which ranks 0.21 J/m² behind: valence offset +0.12 eV, conduction offset −0.44 eV, dipole −0.86 eV and work of separation 2.26 J/m², with a bare ionisation energy of 6.97 eV for AlGaN₂ and Mg–N nearest across (its joined cell's furthest atom, of Ga, moved 0.15 Å)"], "bonding": "shortest distance across 2.07 Å (Mg–N, the film's atom first); contacts within 1.17 times their covalent radii and 0.7 Å of both atoms' shortest: Mg–N 7.2 per nm² at 2.07 Å, S–Al 7.2 per nm² at 2.35 Å", "structure": {"cell_A": [[5.088, 0.0, 0.0], [0.0, 5.435, 0.0], [0.0, 0.0, 48.0]], "symbols": "Ga Ga N N Al Al N N Ga Ga N N Al Al N N Ga Ga N N Al Al N N Ga Ga N N Al Al N N Ga Ga N N Al Al N N Ga Ga N N Al Al N N Mg S Mg S Mg S Mg S Mg S Mg S Mg S Mg S Mg S Mg S Mg S Mg S Mg S Mg S", "substrate_atoms": 48, "positions_from_the_learned_potential_A": [[4.97, 4.7, 6.78], [2.42, 0.74, 6.79], [3.16, 4.48, 6.61], [0.62, 0.95, 6.61], [2.54, 3.6, 8.11], [0.0, 1.84, 8.11], [0.66, 3.59, 8.14], [3.2, 1.85, 8.14], [5.08, 4.53, 9.74], [2.54, 0.91, 9.74], [3.12, 4.48, 9.71], [0.58, 0.95, 9.72], [2.54, 3.62, 11.29], [5.09, 1.82, 11.29], [0.65, 3.58, 11.29], [3.19, 1.85, 11.29], [5.09, 4.52, 12.86], [2.54, 0.92, 12.86], [3.12, 4.49, 12.86], [0.58, 0.94, 12.86], [2.54, 3.62, 14.43], [5.09, 1.82, 14.43], [0.66, 3.58, 14.43], [3.2, 1.85, 14.43], [5.09, 4.52, 16.0], [2.54, 0.92, 16.0], [3.12, 4.49, 16.0], [0.58, 0.94, 16.0], [2.54, 3.62, 17.57], [5.09, 1.82, 17.57], [0.66, 3.58, 17.57], [3.2, 1.85, 17.57], [0.0, 4.52, 19.14], [2.55, 0.91, 19.14], [3.13, 4.49, 19.13], [0.59, 0.94, 19.13], [2.55, 3.61, 20.69], [0.0, 1.82, 20.69], [0.65, 3.59, 20.71], [3.2, 1.85, 20.71], [0.01, 4.54, 22.3], [2.55, 0.9, 22.3], [3.14, 4.49, 22.27], [0.6, 0.95, 22.27], [2.51, 3.53, 23.73], [5.05, 1.91, 23.73], [0.67, 3.61, 23.82], [3.21, 1.83, 23.82], [2.98, 1.37, 41.21], [2.98, 4.08, 41.39], [2.98, 4.09, 38.8], [0.44, 4.08, 38.72], [2.98, 1.37, 36.18], [2.98, 4.08, 36.18], [2.98, 4.08, 33.6], [0.44, 4.08, 33.6], [2.98, 1.37, 31.03], [2.98, 4.08, 31.03], [2.98, 4.07, 28.49], [2.98, 1.37, 28.44], [2.99, 1.3, 25.82], [3.02, 4.18, 25.91], [0.44, 4.09, 41.21], [0.44, 1.36, 41.39], [0.44, 1.37, 38.8], [2.98, 1.36, 38.72], [0.44, 4.08, 36.18], [0.44, 1.37, 36.18], [0.44, 1.37, 33.6], [2.98, 1.37, 33.6], [0.44, 4.08, 31.03], [0.44, 1.37, 31.03], [0.43, 1.38, 28.49], [0.44, 4.07, 28.44], [0.44, 4.14, 25.82], [0.48, 1.26, 25.91]], "relaxed_positions_A": [[4.97, 4.7, 6.78], [2.42, 0.74, 6.79], [3.16, 4.48, 6.61], [0.62, 0.95, 6.61], [2.54, 3.6, 8.11], [0.0, 1.84, 8.11], [0.66, 3.59, 8.14], [3.2, 1.85, 8.14], [5.08, 4.53, 9.74], [2.54, 0.91, 9.74], [3.12, 4.48, 9.71], [0.58, 0.95, 9.72], [2.54, 3.62, 11.29], [5.09, 1.82, 11.29], [0.65, 3.58, 11.29], [3.19, 1.85, 11.29], [5.09, 4.52, 12.86], [2.54, 0.92, 12.86], [3.12, 4.49, 12.86], [0.58, 0.94, 12.86], [2.54, 3.62, 14.43], [5.09, 1.82, 14.43], [0.66, 3.58, 14.43], [3.2, 1.85, 14.43], [5.09, 4.52, 16.0], [2.54, 0.92, 16.0], [3.12, 4.49, 16.0], [0.58, 0.94, 16.0], [2.54, 3.62, 17.57], [5.09, 1.82, 17.57], [0.66, 3.58, 17.57], [3.2, 1.85, 17.57], [0.0, 4.52, 19.14], [2.54, 0.91, 19.14], [3.13, 4.49, 19.14], [0.59, 0.94, 19.14], [2.55, 3.61, 20.7], [0.0, 1.82, 20.7], [0.65, 3.59, 20.71], [3.2, 1.84, 20.71], [0.0, 4.54, 22.3], [2.55, 0.9, 22.3], [3.14, 4.49, 22.27], [0.59, 0.95, 22.27], [2.5, 3.52, 23.73], [5.05, 1.92, 23.73], [0.67, 3.61, 23.83], [3.21, 1.82, 23.83], [2.98, 1.37, 41.25], [2.98, 4.08, 41.43], [2.98, 4.08, 38.83], [0.44, 4.07, 38.76], [2.98, 1.36, 36.21], [2.98, 4.08, 36.21], [2.98, 4.08, 33.64], [0.44, 4.08, 33.64], [2.98, 1.36, 31.06], [2.98, 4.08, 31.06], [2.98, 4.07, 28.5], [2.98, 1.37, 28.47], [2.99, 1.3, 25.83], [3.03, 4.18, 25.93], [0.44, 4.08, 41.25], [0.44, 1.36, 41.43], [0.44, 1.37, 38.83], [2.98, 1.36, 38.76], [0.44, 4.08, 36.21], [0.44, 1.36, 36.21], [0.44, 1.36, 33.64], [2.98, 1.36, 33.64], [0.44, 4.08, 31.06], [0.44, 1.36, 31.06], [0.43, 1.37, 28.5], [0.44, 4.07, 28.47], [0.45, 4.14, 25.83], [0.48, 1.26, 25.93]], "largest_force_eV_per_A": 0.058}, "run_times": ["structure search with the learned potential PET-MAD and D3 (76 atoms): 126 s on 16 vCPUs (Intel Xeon).", "r²SCAN+rVV10 potentials and edges of a bulk crystal in our DFT code, 2 runs (2 to 8 atoms): 3 to 5 s each on 16 vCPUs (AMD EPYC).", "HSE06 band edges of a bulk crystal in our DFT code, 2 runs (2 to 8 atoms): 4 to 7 s each on 16 vCPUs (AMD EPYC).", "r²SCAN+rVV10 relaxation of a slab in our DFT code, 5 runs (28 to 76 atoms): 25 to 67 s each on 16 vCPUs (AMD EPYC).", "r²SCAN+rVV10 single point of a slab in our DFT code, 5 runs (28 to 76 atoms): 7 to 55 s each on 16 vCPUs (AMD EPYC)."]}